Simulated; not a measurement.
{"material": "P6₃/mmc V₂AlC(0001) on Ia-3 Dy₂O₃(110)", "family": "metals on semiconductors and insulators", "design": {"substrate": "Dy2O3", "film": "V2AlC", "fit": 1}, "method": "One abrupt interface between two stoichiometric slabs in vacuum, at 0 K, with the film strained to the substrate. Indices are on the axes of each space group's standard setting. Each crystal was relaxed beforehand in r²SCAN+rVV10 in VASP. The learned potential PET-MAD ranked its faces and endings, and with D3 chose the arrangement, and but for magnetic metals and some other magnets set the film's thinning and inner displacements and each slab's far face, which DFT holds as they are. r²SCAN+rVV10 in our DFT code (PAW, 480 eV, dipole correction) relaxed up to 6 Å on each side of the interface, and the same atoms of each slab alone, for up to three pairs of endings. The values are those of the pair with the highest work of separation less the cost of its two cuts, which is the potential's less what the bare slabs gain in DFT. Band edges are those of the unstrained bulk crystals in HSE06, plus any spin–orbit shift from r²SCAN in VASP, lined up by the atoms' potentials in each slab's middle, and followed to the interface along any field there.", "check_against_measurements": {"summary": "The barriers were compared with published measurements on 249 pairs, whatever face was measured and with a pair's two barriers related by its measured gap, and were 0.45 eV off for electrons and 0.53 for holes (root mean square), with the largest misses on wide gaps. Their differences between two substrates under one metal beat predicting none, though for electrons only narrowly without the gaps of over 5 eV, but those between two metals on one substrate didn't: they were 0.44 eV off against 0.38, though 70% of those measured at 0.2 eV or more had the right sign. The works were compared with those of 62 pairs, mostly from liquid drops on ceramics or glass and then raised by 28% (the median by which the solid metals' calculated surface energies exceed their liquids' measured surface tensions), and were 0.76 J/m² too high on average, most of all on nitrides, SiC and diamond, and their differences were worse than predicting none (1.04 against 0.54 J/m²). The dipole is unchecked. Where two metals' barriers were calculated to differ by 0.65 eV or more, the measured difference was typically a third of that, so a ranking of metals is the calculation's, and may not hold in real contacts. The 25 electron barriers that were calculated at 0.6 eV or less, with 1.5 eV or more for holes, were 0.5 eV too low on average. About a fifth of the library was added after this comparison: most of its magnets, ordered alloys and semimetals, every crystal of over 24 atoms, and those with Pr, Nd or a noble gas. Eleven electron barriers with those metals, seven of them Cr's, were then 0.77 eV off, or 0.43 without Cr on BN, which was 2.2 eV too low. Three more were stopped unfinished.", "properties": {"electron barrier": {"bar": "missed, with an error in a change of substrate of 0.63 eV, against a bar of 0.40 and 1.31 for predicting no change", "least_change_taken_as_resolved": "0.65 eV"}, "hole barrier": {"bar": "missed, with an error in a change of substrate of 0.80 eV, against a bar of 0.40 and 1.71 for predicting no change", "least_change_taken_as_resolved": "0.8 eV"}}, "failed": {"a barrier's change between two metals on one substrate": "an error of 0.44 eV, against a bar of 0.40 and 0.38 for predicting no change", "work of separation": "an error in a change of 1.04 J/m², against a bar of 0.45 and 0.54 for predicting no change"}}, "known_limit": "Against measurements of liquid metals on crystals with a gap, this method's works of separation did worse than predicting no change. They are those of ideal, clean faces, and can be many times the measured ones, above all on diamond, SiC and nitrides. Where our DFT code holds a lanthanide's 4f shell in the core, it uses pslibrary's PAW files with an added f projector. That projector was set by agreement with VASP, so a repeat in VASP isn't wholly independent.", "warnings": ["The 4f electrons of Dy are held in the core, as for a trivalent atom, by pslibrary's PAW files with an added f projector that was set by agreement with VASP.", "Only those faces of Dy₂O₃ that have small cells were tried, so it may have one of lower energy.", "Nothing tests how far the two crystals would react in time, or whether this interface could be grown. Other faces, endings or oxygen contents can give very different values."], "substrate": {"formula": "Dy2O3", "space_group": "Ia-3", "lattice_lengths_A": [10.57, 10.57, 10.57], "face": "(110)", "cells_in_the_ending": 1, "outer_planes_before_relaxing": "DyO₃, Dy₃O₂ at 0.4 Å, O at 0.6 Å, Dy₃O₃ at 2.1 Å", "on_the_relaxed_bare_face": "each element's outermost atom lies at a depth of 0.0 Å for O and 0.2 Å for Dy", "hse06_gap_eV": 5.49, "r2scan_rvv10_gap_without_spin_orbit_coupling_eV": 4.43, "spin_orbit_coupling_included": true, "bare_ionisation_energy_eV": 6.06, "bare_electron_affinity_eV": 0.57}, "film": {"formula": "V2AlC", "space_group": "P6_3/mmc", "lattice_lengths_A": [2.88, 2.88, 13.097], "face": "(0001)", "cells_in_the_ending": 1, "outer_planes_before_relaxing": "V, C at 1.1 Å, V at 2.3 Å", "on_the_relaxed_bare_face": "each element's outermost atom lies at a depth of 0.0 Å for V, 1.0 Å for C and 4.4 Å for Al", "note": "The lattice lengths are the unstrained crystal's, and the bare levels the strained film's.", "bare_work_function_eV": 4.88}, "fit": "22 cells of V₂AlC(0001) on 2 of Dy₂O₃(110), with [7-5-20] along [001], in 158.0 Å² and 376 atoms; the film is strained by +3.3% and −3.2% in the plane and +0.0% along its normal", "values": {"electron_barrier_eV": 1.12, "hole_barrier_eV": 4.37, "work_of_separation_J_per_m2": 1.58, "shortest_distance_across_A": 1.92, "interface_dipole_eV": 3.18}, "standard_errors": {"work_of_separation_J_per_m2": 0.01, "electron_barrier_eV": 0.1, "hole_barrier_eV": 0.1, "shortest_distance_across_A": 0.03}, "definitions": {"electron_barrier_eV": "The substrate's conduction edge less the Fermi level.", "hole_barrier_eV": "The Fermi level less the substrate's valence edge.", "work_of_separation_J_per_m2": "The energy to part the interface into two relaxed slabs, with the film still strained.", "shortest_distance_across_A": "The shortest distance between an atom of the substrate and one of the film.", "interface_dipole_eV": "How far joining raises the film's levels against the substrate's, from where a common vacuum level puts them.", "standard_errors": "Rough allowances for tied endings, a field in a slab, charge in r²SCAN's bands or a semimetal's gap on the k-mesh. They aren't statistical, and leave out the method's own error."}, "search": ["the learned potential PET-MAD, with D3's dispersion, relaxed 128 placings of 4 pairs of endings, and has a work of separation of 2.05 J/m² for this one", "Dy₂O₃ ends, before relaxing and in one cell of its face, in DyO₃, Dy₃O₂ at 0.4 Å, O at 0.6 Å, Dy₃O₃ at 2.1 Å", "V₂AlC ends, before relaxing and in one cell of its face, in V, C at 1.1 Å, V at 2.3 Å", "the potential has no spin, and was given Y in place of Dy"], "other_endings": ["in the same DFT with Dy₂O₃ ending in Dy₃O₃, DyO₃ at 0.4 Å, DyO₃ at 1.9 Å, Dy₃O₂ at 2.2 Å, which ranks 0.02 J/m² behind: electron barrier 1.33 eV, hole barrier 4.17 eV, dipole +3.18 eV and work of separation 1.56 J/m², with a bare ionisation energy of 5.86 eV for Dy₂O₃ and V–O nearest across (its joined cell's furthest atom, of O, moved 1.37 Å; less sure, for a rearranged joined cell)", "in the same DFT with V₂AlC ending in Al, V at 2.1 Å, which ranks 0.46 J/m² behind: electron barrier 1.29 eV, hole barrier 4.20 eV, dipole +2.45 eV and work of separation 1.08 J/m², with a bare work function of 4.31 eV for V₂AlC and Al–O nearest across (its joined cell's furthest atom, of O, moved 1.30 Å; less sure, for a rearranged joined cell)", "another pair of endings ties with the first, in this ranking or in the potential's alone, so its values could have come first"], "bonding": "shortest distance across 1.92 Å (V–O, the film's atom first); contacts within 1.17 times their covalent radii and 0.7 Å of both atoms' shortest: V–O 10.1 per nm² at 1.92–2.56 Å, V–Dy 6.3 per nm² at 2.66–3.50 Å", "structure": {"cell_A": [[6.102, 8.63, 0.0], [-12.205, 8.63, 0.0], [0.0, 0.0, 44.8]], "symbols": "Dy O O O Dy Dy O O O Dy O Dy O O Dy Dy O O Dy O Dy O O O Dy Dy O O O Dy O Dy O O Dy Dy O O Dy O Dy O O O Dy Dy O O O Dy O Dy O O Dy Dy O O Dy O Dy O O O Dy Dy O O O Dy O Dy O O Dy Dy O O Dy O Dy O O O Dy Dy O O O Dy O Dy O O Dy Dy O O Dy O Dy O O O Dy Dy O O O Dy O Dy O O Dy Dy O O Dy O Dy O O O Dy Dy O O O Dy O Dy O O Dy Dy O O Dy O Dy O O O Dy Dy O O O Dy O Dy O O Dy Dy O O Dy O Dy O O O Dy Dy O O O Dy O Dy O O Dy Dy O O Dy O Dy O O O Dy Dy O O O Dy O Dy O O Dy Dy O O Dy O Al V C V Al V C V Al V C V Al V C V Al V C V Al V C V Al V C V Al V C V Al V C V Al V C V Al V C V Al V C V Al V C V Al V C V Al V C V Al V C V Al V C V Al V C V Al V C V Al V C V Al V C V Al V C V Al V C V Al V C V Al V C V Al V C V Al V C V Al V C V Al V C V Al V C V Al V C V Al V C V Al V C V Al V C V Al V C V Al V C V Al V C V Al V C V Al V C V Al V C V Al V C V Al V C V Al V C V Al V C V", "substrate_atoms": 200, "positions_from_the_learned_potential_A": [[1.73, 5.12, 7.3], [5.41, 7.99, 7.26], [-7.06, 9.45, 7.25], [-8.28, 13.76, 7.33], [-7.83, 11.55, 7.5], [-1.75, 7.25, 7.51], [-5.72, 11.9, 7.65], [2.04, 3.06, 7.58], [-0.43, 5.51, 7.46], [-4.91, 9.81, 7.67], [-0.76, 8.54, 8.88], [4.39, 6.59, 8.88], [2.03, 6.39, 9.01], [-0.49, 2.27, 9.17], [-1.5, 4.28, 9.13], [-7.66, 8.61, 9.2], [-5.61, 14.95, 9.29], [-8.19, 10.8, 9.52], [-10.52, 10.64, 9.48], [-5.42, 8.72, 9.53], [-1.33, 7.39, 10.9], [-5.62, 11.87, 10.95], [-8.14, 14.23, 10.92], [-0.47, 5.25, 11.03], [1.72, 5.67, 11.13], [-4.4, 9.99, 11.11], [2.05, 3.47, 11.2], [0.83, 7.83, 11.27], [-11.36, 9.42, 11.29], [-7.81, 12.02, 11.35], [3.9, 8.62, 12.66], [-4.77, 13.08, 12.74], [-2.32, 6.71, 12.75], [-8.43, 10.47, 12.89], [4.58, 6.47, 12.98], [1.53, 2.16, 12.98], [-0.73, 2.48, 13.07], [2.32, 6.24, 13.21], [1.72, 8.49, 13.22], [-6.95, 12.95, 13.3], [-4.38, 9.57, 14.61], [2.2, 3.51, 14.68], [-0.85, 5.11, 14.69], [-11.21, 9.49, 14.77], [-1.72, 7.27, 14.85], [-7.82, 11.59, 14.85], [0.47, 7.7, 14.93], [5.11, 7.37, 15.0], [-6.58, 9.72, 15.01], [1.33, 5.53, 15.09], [-6.83, 12.86, 16.4], [1.33, 2.3, 16.48], [-4.05, 10.74, 16.49], [2.58, 6.61, 16.63], [-7.63, 8.63, 16.72], [-1.53, 4.32, 16.72], [-8.68, 10.65, 16.81], [-2.05, 6.52, 16.95], [-7.43, 14.96, 16.96], [0.73, 4.4, 17.04], [-7.43, 11.73, 18.35], [0.47, 7.54, 18.42], [-11.21, 9.89, 18.43], [-6.58, 9.56, 18.51], [-4.38, 9.99, 18.59], [1.72, 5.67, 18.59], [5.11, 7.77, 18.66], [-5.25, 12.15, 18.74], [-8.3, 13.75, 18.75], [-1.72, 7.69, 18.83], [0.83, 4.33, 20.2], [-7.8, 8.76, 20.2], [-8.38, 11.05, 20.3], [-5.41, 14.78, 20.38], [-10.67, 10.8, 20.41], [4.56, 6.47, 20.44], [2.32, 6.79, 20.6], [-3.8, 10.49, 20.79], [-1.33, 4.19, 20.68], [-10.02, 8.63, 20.66], [1.7, 5.27, 22.16], [5.29, 7.78, 22.34], [-6.98, 9.48, 22.28], [-8.17, 13.8, 22.26], [-7.83, 11.6, 22.35], [-1.68, 7.38, 22.41], [-5.63, 11.97, 22.47], [2.08, 3.1, 22.47], [-0.52, 5.49, 22.54], [-4.81, 9.78, 22.72], [-0.77, 8.53, 24.22], [4.28, 6.59, 23.99], [2.08, 6.41, 24.11], [-0.56, 2.37, 24.88], [-1.52, 4.36, 24.15], [-7.79, 8.4, 24.07], [-5.95, 14.44, 25.11], [-8.44, 10.6, 25.13], [-10.61, 10.53, 24.19], [-5.53, 8.55, 24.75], [-1.32, 13.75, 7.3], [-3.74, 7.99, 7.26], [2.09, 9.45, 7.25], [-5.23, 5.13, 7.33], [1.32, 11.55, 7.5], [-4.8, 15.88, 7.51], [-2.67, 3.27, 7.65], [-1.01, 11.7, 7.58], [-3.49, 14.14, 7.46], [4.25, 9.81, 7.67], [-9.91, 8.54, 8.88], [-4.77, 6.59, 8.88], [-7.12, 6.39, 9.01], [-3.54, 10.9, 9.17], [-4.55, 12.91, 9.13], [1.5, 8.61, 9.2], [-2.56, 6.32, 9.29], [0.96, 10.8, 9.52], [-1.37, 10.64, 9.48], [3.73, 8.72, 9.53], [-4.38, 16.02, 10.9], [-2.57, 3.24, 10.95], [-5.09, 5.6, 10.92], [-3.53, 13.88, 11.03], [-7.43, 5.67, 11.13], [-1.35, 1.36, 11.11], [-1.0, 12.1, 11.2], [-8.32, 7.83, 11.27], [-2.2, 9.42, 11.29], [-4.76, 3.39, 11.35], [-5.25, 8.62, 12.66], [-1.72, 4.45, 12.74], [-5.38, 15.34, 12.75], [0.73, 10.47, 12.89], [-4.58, 6.47, 12.98], [-1.53, 10.79, 12.98], [-3.78, 11.11, 13.07], [-6.83, 6.24, 13.21], [-7.43, 8.49, 13.22], [-3.9, 4.32, 13.3], [-1.33, 0.94, 14.61], [-0.85, 12.14, 14.68], [-3.9, 13.74, 14.69], [-2.05, 9.49, 14.77], [-4.77, 15.9, 14.85], [1.33, 11.59, 14.85], [-8.68, 7.7, 14.93], [-4.05, 7.37, 15.0], [2.58, 9.72, 15.01], [-1.72, 14.16, 15.09], [-3.78, 4.23, 16.4], [-1.72, 10.93, 16.48], [-1.0, 2.11, 16.49], [-6.58, 6.61, 16.63], [1.53, 8.63, 16.72], [-4.58, 12.95, 16.72], [0.47, 10.65, 16.81], [-5.11, 15.15, 16.95], [-4.38, 6.33, 16.96], [-2.32, 13.03, 17.04], [-4.38, 3.1, 18.35], [-8.68, 7.54, 18.42], [-2.05, 9.89, 18.43], [2.58, 9.56, 18.51], [-1.33, 1.36, 18.59], [-7.43, 5.67, 18.59], [-4.05, 7.77, 18.66], [-2.2, 3.52, 18.74], [-5.25, 5.12, 18.75], [-10.88, 7.69, 18.83], [-2.26, 12.92, 20.13], [1.35, 8.77, 20.17], [0.72, 11.0, 20.23], [-2.31, 6.2, 20.45], [-1.54, 10.79, 20.41], [-4.56, 6.48, 20.43], [-6.8, 6.81, 20.53], [-0.7, 1.89, 20.8], [-4.43, 12.77, 20.68], [-0.83, 8.65, 20.89], [-1.34, 13.86, 22.01], [-3.85, 7.76, 22.38], [2.29, 9.45, 22.1], [-5.07, 5.12, 22.15], [1.37, 11.6, 22.3], [-4.73, 15.96, 22.2], [-2.49, 3.33, 22.47], [-0.97, 11.68, 22.42], [-3.58, 14.07, 22.49], [4.36, 9.81, 22.69], [-9.78, 8.79, 23.33], [-4.88, 6.47, 23.92], [-7.01, 6.46, 23.69], [-3.67, 10.8, 24.31], [-4.48, 12.9, 24.12], [1.45, 8.55, 23.98], [-2.32, 6.27, 25.11], [1.04, 10.83, 24.39], [-1.37, 10.67, 24.28], [3.61, 8.75, 24.55], [-3.41, 3.62, 37.55], [-3.58, 5.31, 35.34], [-2.09, 4.65, 34.22], [-3.38, 3.6, 33.09], [-3.55, 5.28, 30.94], [-3.41, 3.56, 28.7], [-2.1, 4.62, 27.67], [-3.55, 5.33, 26.52], [-0.08, 11.86, 37.55], [-6.35, 4.92, 35.34], [-4.87, 4.26, 34.22], [-0.05, 11.84, 33.09], [-6.32, 4.89, 30.94], [0.03, 11.85, 28.79], [-4.88, 4.26, 27.56], [-6.39, 4.94, 26.58], [-1.19, 9.11, 37.55], [-1.36, 10.8, 35.34], [0.13, 10.14, 34.22], [-1.16, 9.09, 33.09], [-1.33, 10.77, 30.94], [-1.18, 9.07, 28.78], [0.16, 10.15, 27.65], [-1.39, 10.92, 26.86], [-2.3, 6.36, 37.55], [-2.47, 8.05, 35.34], [-0.98, 7.4, 34.22], [-2.27, 6.34, 33.09], [-2.44, 8.02, 30.94], [-2.31, 6.35, 28.82], [-1.02, 7.39, 27.68], [-2.42, 7.92, 26.45], [-7.84, 5.58, 37.55], [-8.02, 7.27, 35.34], [-6.53, 6.61, 34.22], [-7.82, 5.56, 33.09], [-7.99, 7.24, 30.94], [-7.79, 5.6, 28.88], [-6.52, 6.64, 27.69], [-8.08, 7.24, 26.75], [-2.85, 11.46, 37.55], [-3.02, 13.15, 35.34], [-1.54, 12.49, 34.22], [-2.83, 11.44, 33.09], [-2.99, 13.12, 30.94], [-2.86, 11.43, 28.84], [-1.52, 12.58, 27.83], [-2.96, 13.2, 26.71], [-3.96, 8.72, 37.55], [-4.13, 10.41, 35.34], [-2.65, 9.75, 34.22], [-3.94, 8.7, 33.09], [-4.1, 10.38, 30.94], [-3.92, 8.71, 28.72], [-2.68, 9.72, 27.61], [-4.04, 10.53, 26.37], [-5.07, 5.97, 37.55], [-5.24, 7.66, 35.34], [-3.76, 7.0, 34.22], [-5.04, 5.95, 33.09], [-5.21, 7.63, 30.94], [-5.01, 5.97, 28.75], [-3.77, 7.03, 27.58], [-5.34, 7.8, 26.53], [-9.51, 7.93, 37.55], [-9.68, 9.62, 35.34], [-8.2, 8.96, 34.22], [-9.48, 7.91, 33.09], [-9.65, 9.59, 30.94], [-9.52, 7.94, 28.83], [-8.16, 8.98, 27.75], [-9.61, 9.65, 26.65], [-4.51, 13.82, 37.55], [-4.69, 15.51, 35.34], [-3.2, 14.85, 34.22], [-4.49, 13.8, 33.09], [-4.66, 15.48, 30.94], [-4.48, 13.8, 28.88], [-3.25, 14.86, 27.77], [-4.73, 15.44, 26.52], [-5.62, 11.07, 37.55], [-5.8, 12.76, 35.34], [-4.31, 12.1, 34.22], [-5.6, 11.05, 33.09], [-5.77, 12.73, 30.94], [-5.59, 11.04, 28.74], [-4.31, 12.13, 27.67], [-5.83, 12.9, 26.65], [-6.73, 8.33, 37.55], [-6.91, 10.02, 35.34], [-5.42, 9.36, 34.22], [-6.71, 8.31, 33.09], [-6.88, 9.99, 30.94], [-6.66, 8.36, 28.81], [-5.39, 9.44, 27.58], [-6.97, 10.07, 26.54], [-6.18, 16.17, 37.55], [-0.25, 0.6, 35.34], [-10.97, 8.57, 34.22], [-6.15, 16.15, 33.09], [-0.22, 0.57, 30.94], [-6.16, 16.2, 28.81], [-10.98, 8.58, 27.63], [-0.24, 0.67, 26.54], [-7.29, 13.43, 37.55], [-7.46, 15.12, 35.34], [-5.98, 14.46, 34.22], [-7.26, 13.41, 33.09], [-7.43, 15.09, 30.94], [-7.32, 13.38, 28.81], [-5.94, 14.48, 27.85], [-7.33, 15.02, 26.66], [-8.4, 10.68, 37.55], [-8.57, 12.37, 35.34], [-7.09, 11.71, 34.22], [-8.37, 10.66, 33.09], [-8.54, 12.34, 30.94], [-8.37, 10.69, 28.84], [-7.1, 11.72, 27.64], [-8.61, 12.25, 26.47], [-1.74, 1.26, 37.55], [-1.91, 2.95, 35.34], [-0.43, 2.3, 34.22], [-1.72, 1.25, 33.09], [-1.88, 2.92, 30.94], [4.34, 9.85, 28.77], [-0.43, 2.27, 27.75], [-1.84, 2.88, 26.59], [3.25, 7.15, 37.55], [3.08, 8.84, 35.34], [4.56, 8.18, 34.22], [3.28, 7.13, 33.09], [3.11, 8.81, 30.94], [3.23, 7.12, 28.71], [4.59, 8.16, 27.6], [3.15, 8.78, 26.46], [2.14, 4.4, 37.55], [1.97, 6.09, 35.34], [3.45, 5.43, 34.22], [2.17, 4.38, 33.09], [2.0, 6.06, 30.94], [2.17, 4.42, 28.72], [3.44, 5.42, 27.54], [1.97, 6.08, 26.31], [1.03, 1.66, 37.55], [0.86, 3.35, 35.34], [-9.86, 11.32, 34.22], [1.06, 1.64, 33.09], [0.89, 3.32, 30.94], [1.07, 1.64, 28.81], [-9.89, 11.34, 27.67], [0.74, 3.35, 26.57], [1.59, 9.5, 37.55], [1.41, 11.19, 35.34], [2.9, 10.53, 34.22], [1.61, 9.48, 33.09], [1.45, 11.16, 30.94], [1.65, 9.48, 28.7], [2.87, 10.51, 27.49], [1.33, 11.18, 26.24], [0.48, 6.76, 37.55], [0.31, 8.45, 35.34], [1.79, 7.79, 34.22], [0.5, 6.74, 33.09], [0.34, 8.42, 30.94], [0.53, 6.73, 28.71], [1.77, 7.78, 27.5], [0.18, 8.48, 26.57], [-0.63, 4.01, 37.55], [-0.8, 5.7, 35.34], [0.68, 5.04, 34.22], [-0.61, 3.99, 33.09], [-0.77, 5.67, 30.94], [-0.6, 4.01, 28.8], [0.68, 5.07, 27.57], [-0.9, 5.72, 26.6]], "relaxed_positions_A": [[1.73, 5.12, 7.3], [5.41, 7.99, 7.26], [-7.06, 9.45, 7.25], [-8.28, 13.76, 7.33], [-7.83, 11.55, 7.5], [-1.75, 7.25, 7.51], [-5.72, 11.9, 7.65], [2.04, 3.06, 7.58], [-0.43, 5.51, 7.46], [-4.91, 9.81, 7.67], [-0.76, 8.54, 8.88], [4.39, 6.59, 8.88], [2.03, 6.39, 9.01], [-0.49, 2.27, 9.17], [-1.5, 4.28, 9.13], [-7.66, 8.61, 9.2], [-5.61, 14.95, 9.29], [-8.19, 10.8, 9.52], [-10.52, 10.64, 9.48], [-5.42, 8.72, 9.53], [-1.33, 7.39, 10.9], [-5.62, 11.87, 10.95], [-8.14, 14.23, 10.92], [-0.47, 5.25, 11.03], [1.72, 5.67, 11.13], [-4.4, 9.99, 11.11], [2.05, 3.47, 11.2], [0.83, 7.83, 11.27], [-11.36, 9.42, 11.29], [-7.81, 12.02, 11.35], [3.9, 8.62, 12.66], [-4.77, 13.08, 12.74], [-2.32, 6.71, 12.75], [-8.43, 10.47, 12.89], [4.58, 6.47, 12.98], [1.53, 2.16, 12.98], [-0.73, 2.48, 13.07], [2.32, 6.24, 13.21], [1.72, 8.49, 13.22], [-6.95, 12.95, 13.3], [-4.38, 9.57, 14.61], [2.2, 3.51, 14.68], [-0.85, 5.11, 14.69], [-11.21, 9.49, 14.77], [-1.72, 7.27, 14.85], [-7.82, 11.59, 14.85], [0.47, 7.7, 14.93], [5.11, 7.37, 15.0], [-6.58, 9.72, 15.01], [1.33, 5.53, 15.09], [-6.83, 12.86, 16.4], [1.33, 2.3, 16.48], [-4.05, 10.74, 16.49], [2.58, 6.61, 16.63], [-7.63, 8.63, 16.72], [-1.53, 4.32, 16.72], [-8.68, 10.65, 16.81], [-2.05, 6.52, 16.95], [-7.43, 14.96, 16.96], [0.73, 4.4, 17.04], [-7.43, 11.73, 18.35], [0.47, 7.54, 18.42], [-11.21, 9.89, 18.43], [-6.58, 9.56, 18.51], [-4.38, 9.99, 18.59], [1.72, 5.67, 18.59], [5.11, 7.77, 18.66], [-5.25, 12.15, 18.74], [-8.3, 13.75, 18.75], [-1.72, 7.69, 18.83], [0.83, 4.3, 20.13], [-7.81, 8.78, 20.24], [-8.38, 11.05, 20.29], [-5.39, 14.79, 20.37], [-10.67, 10.79, 20.44], [4.57, 6.48, 20.47], [2.33, 6.79, 20.54], [-3.8, 10.49, 20.76], [-1.32, 4.16, 20.7], [-10.01, 8.61, 20.66], [1.74, 5.28, 22.11], [5.29, 7.81, 22.32], [-6.98, 9.49, 22.27], [-8.13, 13.79, 22.22], [-7.83, 11.6, 22.38], [-1.7, 7.34, 22.27], [-5.62, 12.0, 22.45], [2.07, 3.1, 22.45], [-0.5, 5.48, 22.47], [-4.81, 9.77, 22.73], [-0.74, 8.69, 23.6], [4.26, 6.63, 23.99], [2.12, 6.5, 23.85], [-0.55, 2.44, 24.86], [-1.42, 4.44, 24.18], [-7.77, 8.42, 24.13], [-5.99, 14.39, 25.16], [-8.47, 10.56, 25.18], [-10.58, 10.57, 24.24], [-5.49, 8.55, 24.7], [-1.32, 13.75, 7.3], [-3.74, 7.99, 7.26], [2.09, 9.45, 7.25], [-5.23, 5.13, 7.33], [1.32, 11.55, 7.5], [-4.8, 15.88, 7.51], [-2.67, 3.27, 7.65], [-1.01, 11.7, 7.58], [-3.49, 14.14, 7.46], [4.25, 9.81, 7.67], [-9.91, 8.54, 8.88], [-4.77, 6.59, 8.88], [-7.12, 6.39, 9.01], [-3.54, 10.9, 9.17], [-4.55, 12.91, 9.13], [1.5, 8.61, 9.2], [-2.56, 6.32, 9.29], [0.96, 10.8, 9.52], [-1.37, 10.64, 9.48], [3.73, 8.72, 9.53], [-4.38, 16.02, 10.9], [-2.57, 3.24, 10.95], [-5.09, 5.6, 10.92], [-3.53, 13.88, 11.03], [-7.43, 5.67, 11.13], [-1.35, 1.36, 11.11], [-1.0, 12.1, 11.2], [-8.32, 7.83, 11.27], [-2.2, 9.42, 11.29], [-4.76, 3.39, 11.35], [-5.25, 8.62, 12.66], [-1.72, 4.45, 12.74], [-5.38, 15.34, 12.75], [0.73, 10.47, 12.89], [-4.58, 6.47, 12.98], [-1.53, 10.79, 12.98], [-3.78, 11.11, 13.07], [-6.83, 6.24, 13.21], [-7.43, 8.49, 13.22], [-3.9, 4.32, 13.3], [-1.33, 0.94, 14.61], [-0.85, 12.14, 14.68], [-3.9, 13.74, 14.69], [-2.05, 9.49, 14.77], [-4.77, 15.9, 14.85], [1.33, 11.59, 14.85], [-8.68, 7.7, 14.93], [-4.05, 7.37, 15.0], [2.58, 9.72, 15.01], [-1.72, 14.16, 15.09], [-3.78, 4.23, 16.4], [-1.72, 10.93, 16.48], [-1.0, 2.11, 16.49], [-6.58, 6.61, 16.63], [1.53, 8.63, 16.72], [-4.58, 12.95, 16.72], [0.47, 10.65, 16.81], [-5.11, 15.15, 16.95], [-4.38, 6.33, 16.96], [-2.32, 13.03, 17.04], [-4.38, 3.1, 18.35], [-8.68, 7.54, 18.42], [-2.05, 9.89, 18.43], [2.58, 9.56, 18.51], [-1.33, 1.36, 18.59], [-7.43, 5.67, 18.59], [-4.05, 7.77, 18.66], [-2.2, 3.52, 18.74], [-5.25, 5.12, 18.75], [-10.88, 7.69, 18.83], [-2.25, 12.92, 20.09], [1.35, 8.78, 20.2], [0.74, 11.01, 20.23], [-2.33, 6.15, 20.35], [-1.53, 10.79, 20.44], [-4.57, 6.48, 20.45], [-6.81, 6.8, 20.5], [-0.71, 1.89, 20.77], [-4.41, 12.77, 20.71], [-0.85, 8.62, 20.72], [-1.32, 13.87, 22.02], [-3.88, 7.75, 22.31], [2.31, 9.46, 22.13], [-5.05, 5.13, 22.14], [1.39, 11.61, 22.37], [-4.72, 15.97, 22.24], [-2.45, 3.37, 22.51], [-0.95, 11.71, 22.41], [-3.56, 14.07, 22.47], [4.35, 9.85, 22.77], [-9.76, 8.85, 23.29], [-4.86, 6.5, 23.94], [-6.97, 6.52, 23.62], [-3.61, 10.85, 24.21], [-4.46, 12.89, 24.15], [1.4, 8.54, 24.03], [-2.34, 6.28, 25.15], [1.05, 10.84, 24.42], [-1.38, 10.61, 24.23], [3.62, 8.78, 24.6], [-3.4, 3.57, 37.64], [-3.57, 5.26, 35.43], [-2.09, 4.6, 34.31], [-3.37, 3.55, 33.18], [-3.54, 5.23, 31.03], [-3.42, 3.53, 28.77], [-2.1, 4.6, 27.72], [-3.55, 5.32, 26.58], [-0.07, 11.81, 37.64], [-6.35, 4.87, 35.43], [-4.86, 4.21, 34.31], [-0.04, 11.79, 33.18], [-6.31, 4.84, 31.03], [0.03, 11.83, 28.89], [-4.88, 4.23, 27.63], [-6.4, 4.93, 26.67], [-1.18, 9.06, 37.64], [-1.35, 10.75, 35.43], [0.13, 10.1, 34.31], [-1.15, 9.05, 33.18], [-1.32, 10.72, 31.03], [-1.18, 9.06, 28.92], [0.15, 10.13, 27.8], [-1.37, 10.84, 26.88], [-2.29, 6.32, 37.64], [-2.46, 8.01, 35.43], [-0.98, 7.35, 34.31], [-2.26, 6.3, 33.18], [-2.43, 7.98, 31.03], [-2.32, 6.3, 28.88], [-1.02, 7.38, 27.82], [-2.43, 7.99, 26.63], [-7.84, 5.53, 37.64], [-8.01, 7.22, 35.43], [-6.52, 6.57, 34.31], [-7.81, 5.52, 33.18], [-7.98, 7.19, 31.03], [-7.79, 5.56, 28.95], [-6.53, 6.61, 27.76], [-8.09, 7.22, 26.8], [-2.84, 11.42, 37.64], [-3.02, 13.11, 35.43], [-1.53, 12.45, 34.31], [-2.82, 11.4, 33.18], [-2.99, 13.08, 31.03], [-2.86, 11.41, 28.92], [-1.52, 12.53, 27.88], [-2.99, 13.17, 26.79], [-3.95, 8.67, 37.64], [-4.13, 10.36, 35.43], [-2.64, 9.7, 34.31], [-3.93, 8.65, 33.18], [-4.09, 10.33, 31.03], [-3.96, 8.68, 28.82], [-2.68, 9.72, 27.76], [-4.02, 10.48, 26.48], [-5.06, 5.93, 37.64], [-5.24, 7.62, 35.43], [-3.75, 6.96, 34.31], [-5.04, 5.91, 33.18], [-5.2, 7.59, 31.03], [-5.02, 5.93, 28.84], [-3.79, 7.01, 27.66], [-5.34, 7.76, 26.58], [-9.5, 7.89, 37.64], [-9.67, 9.58, 35.43], [-8.19, 8.92, 34.31], [-9.48, 7.87, 33.18], [-9.64, 9.55, 31.03], [-9.52, 7.9, 28.92], [-8.18, 8.94, 27.83], [-9.64, 9.6, 26.73], [-4.51, 13.77, 37.64], [-4.68, 15.46, 35.43], [-3.2, 14.8, 34.31], [-4.48, 13.75, 33.18], [-4.65, 15.43, 31.03], [-4.49, 13.75, 28.95], [-3.24, 14.82, 27.84], [-4.74, 15.42, 26.57], [-5.62, 11.03, 37.64], [-5.79, 12.72, 35.43], [-4.31, 12.06, 34.31], [-5.59, 11.01, 33.18], [-5.76, 12.69, 31.03], [-5.6, 11.0, 28.82], [-4.32, 12.08, 27.73], [-5.83, 12.84, 26.71], [-6.73, 8.28, 37.64], [-6.9, 9.97, 35.43], [-5.42, 9.31, 34.31], [-6.7, 8.26, 33.18], [-6.87, 9.94, 31.03], [-6.68, 8.31, 28.88], [-5.41, 9.41, 27.64], [-7.01, 10.03, 26.63], [-6.17, 16.13, 37.64], [-0.24, 0.56, 35.43], [-10.96, 8.53, 34.31], [-6.15, 16.11, 33.18], [-0.21, 0.53, 31.03], [-6.15, 16.15, 28.89], [-10.99, 8.54, 27.71], [-0.24, 0.61, 26.62], [-7.28, 13.38, 37.64], [-7.45, 15.07, 35.43], [-5.97, 14.41, 34.31], [-7.26, 13.36, 33.18], [-7.42, 15.04, 31.03], [-7.32, 13.34, 28.89], [-5.95, 14.43, 27.9], [-7.35, 14.98, 26.72], [-8.39, 10.63, 37.64], [-8.56, 12.32, 35.43], [-7.08, 11.66, 34.31], [-8.37, 10.61, 33.18], [-8.53, 12.29, 31.03], [-8.39, 10.65, 28.92], [-7.11, 11.69, 27.72], [-8.62, 12.25, 26.57], [-1.73, 1.22, 37.64], [-1.91, 2.91, 35.43], [-0.42, 2.25, 34.31], [-1.71, 1.2, 33.18], [-1.88, 2.88, 31.03], [4.34, 9.81, 28.84], [-0.44, 2.24, 27.79], [-1.85, 2.89, 26.64], [3.26, 7.1, 37.64], [3.09, 8.79, 35.43], [4.57, 8.13, 34.31], [3.28, 7.08, 33.18], [3.12, 8.76, 31.03], [3.27, 7.08, 28.82], [4.59, 8.12, 27.67], [3.12, 8.75, 26.54], [2.15, 4.36, 37.64], [1.98, 6.05, 35.43], [3.46, 5.39, 34.31], [2.17, 4.34, 33.18], [2.01, 6.02, 31.03], [2.16, 4.36, 28.83], [3.43, 5.38, 27.66], [1.94, 6.06, 26.51], [1.04, 1.61, 37.64], [0.87, 3.3, 35.43], [-9.85, 11.27, 34.31], [1.06, 1.59, 33.18], [0.9, 3.27, 31.03], [1.05, 1.6, 28.88], [-9.9, 11.3, 27.74], [0.74, 3.35, 26.64], [1.59, 9.46, 37.64], [1.42, 11.15, 35.43], [2.91, 10.49, 34.31], [1.62, 9.44, 33.18], [1.45, 11.12, 31.03], [1.66, 9.46, 28.83], [2.87, 10.48, 27.55], [1.25, 11.12, 26.3], [0.49, 6.71, 37.64], [0.31, 8.4, 35.43], [1.8, 7.74, 34.31], [0.51, 6.69, 33.18], [0.34, 8.37, 31.03], [0.52, 6.7, 28.86], [1.8, 7.74, 27.68], [0.25, 8.46, 26.76], [-0.62, 3.96, 37.64], [-0.8, 5.65, 35.43], [0.69, 5.0, 34.31], [-0.6, 3.95, 33.18], [-0.77, 5.62, 31.03], [-0.61, 3.97, 28.86], [0.67, 5.04, 27.7], [-0.87, 5.75, 26.69]], "largest_force_eV_per_A": 0.055}, "run_times": ["structure search with the learned potential PET-MAD and D3 (376 atoms): 2,169 s on 16 vCPUs (AMD EPYC).", "r²SCAN+rVV10 potentials and edges of a bulk crystal in our DFT code (40 atoms): 9 s on 16 vCPUs (AMD EPYC).", "HSE06 band edges of a bulk crystal in our DFT code (40 atoms): 116 s on 60 vCPUs (AMD EPYC).", "r²SCAN+rVV10 relaxation of a slab in our DFT code, 9 runs (176 to 376 atoms): 85 to 4,538 s each on 16 vCPUs (Intel Xeon).", "r²SCAN+rVV10 single point of a slab in our DFT code, 3 runs (376 atoms): 719 to 1,007 s each on 60 vCPUs (Intel Xeon).", "r²SCAN+rVV10 single point of a slab in our DFT code, 4 runs (176 to 200 atoms): 74 to 442 s each on 16 vCPUs (Intel Xeon)."]}